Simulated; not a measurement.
{"formula": "La2WN4", "space_group": "Fddd", "property": "effective masses", "method": {"name": "r²SCAN without spin–orbit coupling or phonons, as the bare bands' conductivity masses, averaged over each edge's carriers at 300 K", "program": "The DFT code and BoltzTraP2 26.3.1", "known_error": "In our tests against HSE06 with spin–orbit coupling, r²SCAN's mean masses were 8% off for the electrons of 12 semiconductors and 13% off for the holes of nine, which were mostly too light."}, "notes": ["A carrier's mass is the harmonic mean over directions.", "The distance to the next band is the least at one k-point, among the states within 0.1 eV of the edge.", "Coordinates of k are in the reciprocal axes of the conventional cell.", "The remaining notes are on the crystal's structure and ground state.", "The gap in r²SCAN is typically 20 to 30% too narrow, by our tests."], "structure": {"origin_choice": 2, "cell": {"a": 6.758, "b": 10.691, "c": 13.222}, "sites": [["La", "16f", 0.125, 0.4369, 0.125], ["W", "8a", 0.125, 0.125, 0.125], ["N", "32h", 0.0324, 0.2631, 0.4477]], "relaxed_in": "r²SCAN", "starting_structure": "a guess, made by putting other elements into another crystal's structure, and relaxing or resizing it with learned potentials"}, "values": {"electron_mass_mₑ": 0.46, "electron_masses_by_direction_mₑ": {"along a": 0.3, "along b": 0.56, "along c": 0.76}, "electron_density_of_states_mass_mₑ": 0.49, "effective_density_of_conduction_states_at_300_K_per_cm3": 8.6e+18, "conduction_bottom_at": "Γ", "distance_to_the_next_conduction_band_eV": 1.08, "hole_mass_mₑ": 1.6, "hole_masses_by_direction_mₑ": {"along b": 1.2, "along a": 1.8, "along c": 2.1}, "hole_density_of_states_mass_mₑ": 2.8, "effective_density_of_valence_states_at_300_K_per_cm3": 1.2e+20, "valence_top_at": "near k = (0.48, 0, 0)", "distance_to_the_next_valence_band_eV": 0.0}, "ground_state": {"method": "r²SCAN", "program": "dft", "energy_above_hull_meV_per_atom": 0, "magnetic_order": "none"}, "run_times": {"this_property": ["r²SCAN single point with band energies, 3 runs (14 atoms, 45 k-points): from 9 s (bands at 14 k-points) to 17 s (bands at 48 k-points) on 4 vCPUs (AMD EPYC), summing to 35 s.", "r²SCAN single point with band energies, 4 runs (14 atoms, 45 k-points): from 18 s (bands at 253 k-points) to 26 s (bands at 320 k-points) on 16 vCPUs (AMD EPYC), summing to 87 s.", "BoltzTraP2, band interpolation and Boltzmann transport (14 atoms, 5 bands, 560 irreducible k-points): 20 s on 4 vCPUs (AMD EPYC).", "Together these used 27 vCPU-minutes."]}}